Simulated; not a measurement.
{"subject": "Diffusion of the Ti interstitial along the (101) twin boundary of TiSi2 (C54)", "series": ["Interstitials diffusing along the (101) twin boundary of TiSi2 (C54), in which the moving element changes", "Diffusion of the Ti interstitial along grain boundaries of TiSi2 (C54), in which the boundary changes"], "method": "Plane-wave PAW r²SCAN, at a cutoff of 360 eV, with no spin–orbit coupling, zero-point energy, tunnelling or entropy. The periodic cell has 168 sites and one defect, 9.6 Å from its images. Its size is fixed, as are the atoms at its second boundary, 14.5 Å away. The perfect crystal's cell has 96 sites, and meshes that are about as dense. The perfect crystal's lowest form was also relaxed in r²SCAN in a cell of 384 sites. That changes its lowest energy by -0.21 eV in r²SCAN, and the segregation energies count from there. PBEsol and RPBE take r²SCAN's change. The perfect crystal's barriers are still the smaller cell's. A learned potential proposed the defect's forms and the hops between them, some of several atoms at once, within about 4.5 Å of the boundary. An optimiser of ours then relaxed on r²SCAN's forces the forms that might be lowest, and the forms and saddles of the lowest routes, aiming at 0.03 eV/Å, on 6 k-points and with a Gaussian smearing of 0.25 eV. Those runs had no spin. For some lesser hop it found only a path that stays under the route's top, and no saddle. Hops in which atoms pass from site to site in a ring round the cell, or that take an antisite about half its width from the rest of the defect, were left out. Each relaxed hop was traced from end to end, in steps that move no atom by more than about 1 Å, so a short one may have no points but its ends and its top. No frequencies were calculated. Each energy is a single point on 24 k-points, with a search for lower electronic states, extrapolated from a smearing of 0.15 eV. There the program solves a few k-points and interpolates to the rest, and the search's trials take a coarser mesh. The other methods are such single points on r²SCAN's deciding structures, on 24 k-points, scaled to their own volume of TiSi2: PBEsol (330 eV, lengths × 0.996) and RPBE (330 eV, lengths × 1.0114). Lengths, charges and moments are r²SCAN's. A route is a chain of hops that carries the defect on without end, at least partly along the named direction, and its migration barrier is its highest point over that defect's lowest form. Forms with Ti on the other element's site, beside an extra atom of that, were sought too, and a barrier counts from one if it's lowest. Hops to them weren't sought systematically, though any that turned up count, and that atom wasn't followed away. The clean boundary has the crystal's composition, and a strongly bound defect may mean that a real one doesn't. Each migration barrier counts from the lowest state in its own cell, so where the boundary binds the mover it can have a higher one than the crystal and still carry more.", "known_errors": "In random cases without a gap, a second search, twice as hard and on another potential, changed the easiest direction's value by 0.03 eV on average (2% of the mean value), and by over 0.1 eV in 4 of 32, and the other direction's by 0.02 eV on average (1% of the mean value), and by over 0.1 eV in 3 of 32. In tests, mostly of metals' grain boundaries, a new search in a cell of about twice the area changed the easiest direction's value by 0.15 eV on average (8% of the mean value), and by over 0.1 eV in 7 of 12, and the other direction's by 0.13 eV on average (6% of the mean value), and by over 0.1 eV in 3 of 11. One ordered boundary or interface at 0 K isn't a real one, which is more disordered and has many routes. ", "lab_check": "Too few measurements could be compared to pass or fail our migration barriers in conducting compounds. The mean error of r²SCAN was 1.56 eV for 3 loosely measured activation energies of guests in films of TiN (205% of their size, with all of ours too high). Such measurements disagree widely, and a film may have open gaps between its grains.", "clean_boundary": {"method": "r²SCAN", "crystal": "C54", "disorientation_deg": 58.59, "energy_J_m2": 0.306, "excess_volume_A": -0.12, "work_of_separation_J_m2": 3.55, "roomiest_hole_radius_A": 1.76, "roomiest_hole_radius_in_the_bulk_A": 1.74, "repeat_in_coincidence_cells": 1, "found_by": "A search of 928 trials on interatomic potentials, ranked by the learned PET-MAD, varied the grains' slide, the boundary's number of atoms and its repeat, at the crystal's composition. r²SCAN relaxed the lowest candidates, and this is the lowest of those that ended soundly, or the simplest that ties with it."}, "doubts": ["Some of these results are doubtful; see the notes after them."], "in_the_perfect_crystal": [{"defect": "the Ti interstitial", "searched": {"PET-MAD": {"starts": 174, "forms": 8, "paths": 549}, "r²SCAN": {"forms": 6, "paths": 5, "further_tops_looked_at": 14}}, "forms": [{"form": "A", "atoms_between_sites": ["Si", "Si", "Ti"], "Ti_atom_farthest_off_a_site": {"neighbours_A": {"Si": [2.4, 2.4, 2.67, 2.67, 2.69, 2.69], "Ti": [2.5, 2.51]}, "next_atom_beyond_those_A": 3.35, "Voronoi_volume_A3": 14.2, "from_the_nearest_Ti_site_A": 2.32, "Bader_charge_e": 0.91}, "host_atoms_well_off_their_sites": 3, "over_the_lowest_form_eV": {"r²SCAN": 0.0}}, {"form": "B", "antisites": ["Ti on Si"], "atoms_between_sites": ["Si", "Si"], "Ti_atom_farthest_off_a_site": {"neighbours_A": {"Si": [2.36, 2.42, 2.47, 2.73, 2.76, 2.79, 2.93], "Ti": [2.45, 2.76, 2.81, 2.83]}, "next_atom_beyond_those_A": 3.5, "Voronoi_volume_A3": 13.5, "from_the_nearest_Ti_site_A": 2.3, "Bader_charge_e": 0.97}, "host_atoms_well_off_their_sites": 3, "over_the_lowest_form_eV": {"r²SCAN": 0.46}}, {"form": "C", "antisites": ["Ti on Si"], "atoms_between_sites": ["Si", "Si"], "Ti_atom_farthest_off_a_site": {"neighbours_A": {"Si": [2.56, 2.58, 2.66, 2.67, 2.75, 2.91, 3.05, 3.13, 3.25], "Ti": [2.57, 2.65, 2.67, 2.89, 2.89]}, "next_atom_beyond_those_A": 4.05, "Voronoi_volume_A3": 14.2, "from_the_nearest_Ti_site_A": 2.44}, "host_atoms_well_off_their_sites": 3, "over_the_lowest_form_eV": {"r²SCAN": 0.47}}, {"form": "D", "antisites": ["Ti on Si"], "atoms_between_sites": ["Si", "Si"], "Ti_atom_farthest_off_a_site": {"neighbours_A": {"Si": [2.47, 2.61, 2.63, 2.64, 2.65, 2.85, 2.86], "Ti": [2.56, 2.58, 2.61, 2.93, 2.97]}, "next_atom_beyond_those_A": 3.4, "Voronoi_volume_A3": 13.6, "from_the_nearest_Ti_site_A": 2.35}, "host_atoms_well_off_their_sites": 3, "over_the_lowest_form_eV": {"r²SCAN": 0.49}}, {"form": "E", "antisites": ["Ti on Si"], "atoms_between_sites": ["Si", "Si"], "Ti_atom_farthest_off_a_site": {"neighbours_A": {"Si": [2.37, 2.48, 2.53, 2.66, 2.74], "Ti": [2.52, 2.58, 2.72, 2.79]}, "next_atom_beyond_those_A": 3.12, "Voronoi_volume_A3": 13.7, "from_the_nearest_Ti_site_A": 2.37}, "host_atoms_well_off_their_sites": 3, "over_the_lowest_form_eV": {"r²SCAN": 0.75}}, {"form": "F", "atoms_between_sites": ["Si", "Si", "Ti"], "Ti_atom_farthest_off_a_site": {"neighbours_A": {"Si": [2.38, 2.43, 2.6, 2.67, 2.74, 2.98], "Ti": [2.42, 2.6]}, "next_atom_beyond_those_A": 3.14, "Voronoi_volume_A3": 14.7, "from_the_nearest_Ti_site_A": 2.17}, "host_atoms_well_off_their_sites": 3, "over_the_lowest_form_eV": {"r²SCAN": 1.16}}], "main_hops": [{"hop": 1, "between_forms": ["A", "B"], "atoms_that_move_A": [["Ti", 1.14], ["Si", 1.06], ["Si", 1.06]], "Ti_at_the_top": {"neighbours_A": {"Si": [2.35, 2.41, 2.52, 2.77, 2.83], "Ti": [2.44, 2.68, 2.86, 2.95]}, "next_atom_beyond_those_A": 2.99, "Voronoi_volume_A3": 13.8}, "top_over_its_two_ends_eV": {"r²SCAN": [0.53, 0.06]}, "top_over_the_lowest_form_eV": {"r²SCAN": 0.53}}, {"hop": 2, "between_forms": ["E", "C"], "atoms_that_move_A": [["Si", 1.26], ["Si", 1.23], ["Si", 0.93]], "Si_at_the_top": {"neighbours_A": {"Si": [2.24, 2.28, 2.4, 2.69], "Ti": [2.44, 2.54, 2.61, 2.71]}, "next_atom_beyond_those_A": 2.96, "Voronoi_volume_A3": 12.9, "Bader_charge_e": -0.86}, "top_over_its_two_ends_eV": {"r²SCAN": [0.09, 0.37]}, "top_over_the_lowest_form_eV": {"r²SCAN": 0.84}}, {"hop": 3, "between_forms": ["B", "C"], "atoms_that_move_A": [["Si", 1.98], ["Si", 1.62], ["Si", 1.29], ["Si", 0.99], ["Ti", 0.95]], "Si_at_the_top": {"neighbours_A": {"Si": [2.21, 2.24, 2.29, 2.32], "Ti": [2.52, 2.55, 2.59, 2.83]}, "next_atom_beyond_those_A": 3.37, "Voronoi_volume_A3": 12.3, "Bader_charge_e": -0.99}, "top_over_its_two_ends_eV": {"r²SCAN": [0.58, 0.57]}, "top_over_the_lowest_form_eV": {"r²SCAN": 1.04}}, {"hop": 4, "between_forms": ["A", "E"], "atoms_that_move_A": [["Si", 1.9], ["Ti", 1.16], ["Si", 1.13], ["Si", 1.01]], "Si_at_the_top": {"neighbours_A": {"Si": [2.24, 2.33, 2.58], "Ti": [2.42, 2.42, 2.54, 2.78]}, "next_atom_beyond_those_A": 2.95, "Voronoi_volume_A3": 13.3}, "top_over_its_two_ends_eV": {"r²SCAN": [1.08, 0.33]}, "top_over_the_lowest_form_eV": {"r²SCAN": 1.08}}], "lowest_route_in_any_direction": {"hops_in_a_repeat": 8, "repeat_A": 4.88, "highest_hop": 4, "migration_barrier_eV": {"r²SCAN": 1.08, "PBEsol": 1.09, "RPBE": 0.95}}}], "at_the_boundary": [{"defect": "the Ti interstitial", "searched": {"PET-MAD": {"starts": 225, "forms": 46, "paths": 1589}, "r²SCAN": {"forms": 12, "paths": 8, "further_tops_looked_at": 6}}, "forms": [{"form": "A", "atoms_between_sites": ["Si", "Si", "Ti"], "Ti_atom_farthest_off_a_site": {"height_A": 4.03, "neighbours_A": {"Si": [2.39, 2.4, 2.64, 2.64, 2.66, 2.72], "Ti": [2.55, 2.56]}, "next_atom_beyond_those_A": 3.33, "Voronoi_volume_A3": 14.2, "from_the_nearest_Ti_site_A": 2.29, "Bader_charge_e": 0.92}, "host_atoms_well_off_their_sites": 3, "over_the_lowest_form_eV": {"r²SCAN": 0.0}}, {"form": "B", "atoms_between_sites": ["Si", "Si", "Ti"], "Ti_atom_farthest_off_a_site": {"height_A": 3.23, "neighbours_A": {"Si": [2.32, 2.36, 2.61, 2.69, 2.7, 2.74], "Ti": [2.52, 2.55]}, "next_atom_beyond_those_A": 3.22, "Voronoi_volume_A3": 13.9, "from_the_nearest_Ti_site_A": 2.29, "Bader_charge_e": 0.91}, "host_atoms_well_off_their_sites": 2, "over_the_lowest_form_eV": {"r²SCAN": 0.12}}, {"form": "C", "antisites": ["Ti on Si"], "atoms_between_sites": ["Si", "Si"], "Ti_atom_farthest_off_a_site": {"height_A": 1.82, "neighbours_A": {"Si": [2.36, 2.42, 2.46, 2.72, 2.74, 2.75, 2.76], "Ti": [2.48, 2.79, 2.82, 2.87]}, "next_atom_beyond_those_A": 3.5, "Voronoi_volume_A3": 13.4, "from_the_nearest_Ti_site_A": 2.25}, "host_atoms_well_off_their_sites": 3, "over_the_lowest_form_eV": {"r²SCAN": 0.13}}, {"form": "D", "antisites": ["Ti on Si"], "atoms_between_sites": ["Si", "Si"], "Ti_atom_farthest_off_a_site": {"height_A": 2.14, "neighbours_A": {"Si": [2.45, 2.57, 2.58, 2.6, 2.66, 2.83, 2.99], "Ti": [2.56, 2.56, 2.61, 2.87, 3.08]}, "next_atom_beyond_those_A": 3.26, "Voronoi_volume_A3": 13.3, "from_the_nearest_Ti_site_A": 2.36}, "host_atoms_well_off_their_sites": 3, "over_the_lowest_form_eV": {"r²SCAN": 0.17}}, {"form": "E", "atoms_between_sites": ["Si", "Ti"], "Ti_atom_farthest_off_a_site": {"height_A": 0.0, "neighbours_A": {"Si": [2.32, 2.35, 2.4, 2.42, 2.42], "Ti": [2.56]}, "next_atom_beyond_those_A": 2.83, "Voronoi_volume_A3": 12.9, "from_the_nearest_Ti_site_A": 2.42}, "host_atoms_well_off_their_sites": 2, "over_the_lowest_form_eV": {"r²SCAN": 0.34}}, {"form": "F", "antisites": ["Ti on Si"], "atoms_between_sites": ["Si", "Si"], "Ti_atom_farthest_off_a_site": {"height_A": 2.06, "neighbours_A": {"Si": [2.55, 2.58, 2.6, 2.7, 2.72, 2.97, 3.02, 3.09, 3.11], "Ti": [2.56, 2.64, 2.65, 2.87, 2.89]}, "next_atom_beyond_those_A": 4.07, "Voronoi_volume_A3": 13.9, "from_the_nearest_Ti_site_A": 2.49}, "host_atoms_well_off_their_sites": 2, "over_the_lowest_form_eV": {"r²SCAN": 0.37}}, {"form": "G", "atoms_between_sites": ["Si", "Si", "Ti"], "Ti_atom_farthest_off_a_site": {"height_A": 2.1, "neighbours_A": {"Si": [2.39, 2.4, 2.63, 2.64, 2.66, 2.67], "Ti": [2.49, 2.51]}, "next_atom_beyond_those_A": 3.32, "Voronoi_volume_A3": 14.0, "from_the_nearest_Ti_site_A": 2.29, "Bader_charge_e": 0.91}, "host_atoms_well_off_their_sites": 3, "over_the_lowest_form_eV": {"r²SCAN": 0.39}}, {"form": "H", "atoms_between_sites": ["Si", "Si", "Ti"], "Ti_atom_farthest_off_a_site": {"height_A": 3.83, "neighbours_A": {"Si": [2.37, 2.4, 2.47, 2.71, 2.76, 2.78, 2.94], "Ti": [2.53, 2.81, 2.81, 2.87]}, "next_atom_beyond_those_A": 3.51, "Voronoi_volume_A3": 13.7, "from_the_nearest_Ti_site_A": 2.26, "Bader_charge_e": 0.99}, "host_atoms_well_off_their_sites": 3, "over_the_lowest_form_eV": {"r²SCAN": 0.41}}, {"form": "I", "atoms_between_sites": ["Si", "Si", "Ti"], "Ti_atom_farthest_off_a_site": {"height_A": 1.07, "neighbours_A": {"Si": [2.39, 2.41, 2.6, 2.62, 2.63, 2.74], "Ti": [2.47, 2.56]}, "next_atom_beyond_those_A": 3.24, "Voronoi_volume_A3": 14.0, "from_the_nearest_Ti_site_A": 2.21}, "host_atoms_well_off_their_sites": 3, "over_the_lowest_form_eV": {"r²SCAN": 0.43}}, {"form": "J", "atoms_between_sites": ["Si", "Si", "Ti"], "Ti_atom_farthest_off_a_site": {"height_A": 3.85, "neighbours_A": {"Si": [2.36, 2.39, 2.47, 2.63, 2.67, 2.84, 3.02], "Ti": [2.53, 2.78, 2.81, 2.96]}, "next_atom_beyond_those_A": 3.5, "Voronoi_volume_A3": 13.7, "from_the_nearest_Ti_site_A": 2.23}, "host_atoms_well_off_their_sites": 3, "over_the_lowest_form_eV": {"r²SCAN": 0.5}}, {"form": "K", "atoms_between_sites": ["Si", "Si", "Si", "Ti"], "Ti_atom_farthest_off_a_site": {"height_A": 2.8, "neighbours_A": {"Si": [2.43, 2.44, 2.64, 2.7, 2.73, 2.76], "Ti": [2.47, 2.6]}, "next_atom_beyond_those_A": 3.04, "Voronoi_volume_A3": 14.3, "from_the_nearest_Ti_site_A": 2.2, "Bader_charge_e": 0.96}, "host_atoms_well_off_their_sites": 3, "over_the_lowest_form_eV": {"r²SCAN": 0.99}}], "main_hops": [{"hop": 1, "between_forms": ["A", "J"], "atoms_that_move_A": [["Ti", 1.23], ["Si", 1.12], ["Si", 0.94]], "Ti_at_the_top": {"height_A": 3.8, "neighbours_A": {"Si": [2.36, 2.41, 2.51, 2.76, 2.82, 2.84, 2.94], "Ti": [2.48, 2.76, 2.8]}, "next_atom_beyond_those_A": 3.0, "Voronoi_volume_A3": 13.8, "Bader_charge_e": 0.98}, "top_over_its_two_ends_eV": {"r²SCAN": [0.58, 0.08]}, "top_over_the_lowest_form_eV": {"r²SCAN": 0.58}}, {"hop": 2, "between_forms": ["J", "H"], "atoms_that_move_A": [["Si", 1.57], ["Si", 1.39], ["Ti", 1.21], ["Si", 1.08], ["Si", 1.08]], "Si_at_the_top": {"height_A": 4.53, "neighbours_A": {"Si": [2.28, 2.34, 2.37], "Ti": [2.34, 2.45, 2.58, 2.62, 2.71]}, "next_atom_beyond_those_A": 3.23, "Voronoi_volume_A3": 12.6, "Bader_charge_e": -0.87}, "top_over_its_two_ends_eV": {"r²SCAN": [0.42, 0.52]}, "top_over_the_lowest_form_eV": {"r²SCAN": 0.92}}, {"hop": 3, "between_forms": ["A", "H"], "atoms_that_move_A": [["Ti", 2.12], ["Si", 1.71], ["Si", 1.21], ["Si", 1.08], ["Si", 1.08]], "Ti_at_the_top": {"height_A": 4.02, "neighbours_A": {"Si": [2.32, 2.32, 2.49, 2.52, 2.7, 2.77], "Ti": [2.6, 2.65]}, "next_atom_beyond_those_A": 2.99, "Voronoi_volume_A3": 13.9, "Bader_charge_e": 0.98}, "top_over_its_two_ends_eV": {"r²SCAN": [0.97, 0.57]}, "top_over_the_lowest_form_eV": {"r²SCAN": 0.97}}, {"hop": 4, "between_forms": ["C", "G"], "atoms_that_move_A": [["Ti", 2.07], ["Si", 1.84], ["Si", 1.18], ["Si", 1.13], ["Si", 1.09]], "Ti_at_the_top": {"height_A": 1.89, "neighbours_A": {"Si": [2.36, 2.38, 2.5, 2.54, 2.65, 2.77], "Ti": [2.47, 2.72, 2.86]}, "next_atom_beyond_those_A": 3.03, "Voronoi_volume_A3": 13.5, "Bader_charge_e": 1.0}, "top_over_its_two_ends_eV": {"r²SCAN": [0.85, 0.6]}, "top_over_the_lowest_form_eV": {"r²SCAN": 0.98}}, {"hop": 5, "between_forms": ["B", "K"], "atoms_that_move_A": [["Si", 1.61], ["Si", 0.86]], "Si_at_the_top": {"height_A": 1.17, "neighbours_A": {"Si": [2.26, 2.56, 2.58, 2.69, 2.8], "Ti": [2.35, 2.39, 2.49]}, "next_atom_beyond_those_A": 3.2, "Voronoi_volume_A3": 13.2, "Bader_charge_e": -0.68}, "top_over_its_two_ends_eV": {"r²SCAN": [0.98, 0.12]}, "top_over_the_lowest_form_eV": {"r²SCAN": 1.1}}, {"hop": 6, "between_forms": ["C", "G"], "atoms_that_move_A": [["Ti", 2.15], ["Si", 1.77], ["Si", 1.26], ["Si", 1.11], ["Si", 0.99]], "Ti_at_the_top": {"height_A": 2.09, "neighbours_A": {"Si": [2.36, 2.38, 2.48, 2.59, 2.65, 2.71], "Ti": [2.55, 2.64, 2.94]}, "next_atom_beyond_those_A": 3.01, "Voronoi_volume_A3": 13.7, "Bader_charge_e": 1.02}, "top_over_its_two_ends_eV": {"r²SCAN": [1.08, 0.82]}, "top_over_the_lowest_form_eV": {"r²SCAN": 1.21}}], "lowest_route_along_[010]": {"hops_in_a_repeat": 13, "repeat_A": {"[010]": 8.23, "[-101]": 4.88}, "highest_hop": 6, "migration_barrier_eV": {"r²SCAN": 1.21, "PBEsol": 1.25, "RPBE": 1.09}}, "lowest_route_along_[-101]": {"hops_in_a_repeat": 6, "repeat_A": {"[010]": 0.0, "[-101]": 4.88}, "highest_hop": 3, "migration_barrier_eV": {"r²SCAN": 0.97, "PBEsol": 1.01, "RPBE": 0.88}}}], "result": {"in the perfect crystal": {"migration_barrier_eV": {"r²SCAN": 1.08, "PBEsol": 1.09, "RPBE": 0.95}}, "along [010]": {"migration_barrier_eV": {"r²SCAN": 1.21, "PBEsol": 1.25, "RPBE": 1.09}}, "along [-101]": {"migration_barrier_eV": {"r²SCAN": 0.97, "PBEsol": 1.01, "RPBE": 0.88}}, "segregation_energy_eV_negative_if_bound": {"r²SCAN": 0.24, "PBEsol": 0.23, "RPBE": 0.2}, "easiest_top_over_the_lowest_state_in_the_perfect_crystal_eV": {"r²SCAN": 1.22, "PBEsol": 1.24, "RPBE": 1.07}, "easiest_direction_less_the_perfect_crystal_eV": {"r²SCAN": -0.11, "PBEsol": -0.08, "RPBE": -0.07}, "agreement": "The methods agree on the sign. In r²SCAN, PBEsol and RPBE the migration barrier is lower along the boundary. They span 0.04 eV, or 36% of the largest.", "with_the_segregation_energy_counted": {"about": "That difference plus the segregation energy is the change in the activation energy of the flux that this defect carries, while it's dilute and in equilibrium with the perfect crystal. A strongly bound one soon fills its sites, and then gains less. Another defect may carry more.", "easiest_direction_less_the_perfect_crystal_eV": {"r²SCAN": 0.14, "PBEsol": 0.15, "RPBE": 0.12}, "agreement": "The methods agree on the sign. In r²SCAN, PBEsol and RPBE that flux has a higher activation energy along the boundary. They span 0.03 eV, or 20% of the largest."}, "log10_rates": {"about": "The common logarithm of (kT/h) exp(−E/kT), per second, with that migration barrier as E. The prefactor is assumed, and entropies and correlation are left out, so it may be off by a few powers of ten. It's for a defect that is already there.", "at_100_C": {"easiest direction": {"r²SCAN": -0.2, "PBEsol": -0.8, "RPBE": 1.0, "spread": 1.8}, "perfect crystal": {"r²SCAN": -1.7, "PBEsol": -1.8, "RPBE": 0.1, "spread": 1.9}}, "at_400_C": {"easiest direction": {"r²SCAN": 5.9, "PBEsol": 5.6, "RPBE": 6.6, "spread": 1.0}, "perfect crystal": {"r²SCAN": 5.1, "PBEsol": 5.0, "RPBE": 6.0, "spread": 1.0}}}}, "structures": {"of": "the Ti interstitial, at the boundary, relaxed in r²SCAN", "cell_A": [[8.228, 4.885, 0.0], [-8.228, 4.885, 0.0], [0.0, 0.0, 28.9399]], "boundary_at_z_A": 14.47, "symbols": "Si Si Si Si Si Si Si Si Ti Ti Ti Ti Ti Ti Ti Ti Ti Ti Ti Ti Si Si Si Si Si Si Si Si Si Si Si Si Si Si Si Si Si Si Si Si Si Si Si Si Si Si Si Si Si Si Si Si Si Si Si Si Si Si Si Si Si Si Si Si Si Si Si Si Si Si Si Si Si Si Si Si Si Si Si Si Si Si Si Si Si Si Si Si Si Si Si Si Si Si Si Si Si Si Si Si Si Si Si Si Si Si Si Si Si Si Si Si Si Si Si Si Si Si Si Si Si Si Si Si Ti Ti Ti Ti Ti Ti Ti Ti Ti Ti Ti Ti Ti Ti Ti Ti Ti Ti Ti Ti Ti Ti Ti Ti Ti Ti Ti Ti Ti Ti Ti Ti Ti Ti Ti Ti Ti Ti Ti Ti Ti Ti Ti Ti Ti", "lowest_form_A": [[2.46, 2.66, 0.0], [7.82, 2.87, 0.0], [4.52, 0.43, 0.0], [1.66, 0.22, 0.0], [2.46, 7.55, 0.0], [7.82, 7.75, 0.0], [4.52, 5.31, 0.0], [1.66, 5.1, 0.0], [5.16, 2.87, 0.0], [7.18, 0.42, 0.0], [1.04, 1.7, 1.98], [3.08, 4.14, 1.98], [1.04, 1.7, 26.96], [3.08, 4.14, 26.96], [5.16, 7.75, 0.0], [7.18, 5.31, 0.0], [1.04, 6.58, 1.98], [3.08, 9.02, 1.98], [1.04, 6.58, 26.96], [3.08, 9.02, 26.96], [0.3, 4.13, 2.02], [3.83, 1.69, 2.03], [5.88, 4.15, 2.06], [6.46, 1.71, 2.05], [1.77, 2.97, 4.08], [2.38, 0.54, 4.08], [4.43, 2.98, 4.1], [7.91, 0.53, 4.06], [0.33, 1.81, 6.18], [3.81, 4.24, 6.15], [6.48, 4.28, 6.14], [5.9, 1.84, 6.16], [2.38, 3.09, 8.25], [1.81, 0.67, 8.25], [8.14, 3.1, 7.96], [4.5, 0.64, 8.28], [0.25, 4.34, 10.31], [3.82, 1.94, 10.41], [6.97, 2.88, 9.92], [5.54, 4.59, 10.34], [2.29, 0.74, 12.49], [1.71, 3.18, 12.46], [7.84, 0.77, 12.5], [4.37, 3.23, 12.49], [5.75, 2.26, 14.56], [0.34, 2.03, 14.56], [3.67, 4.48, 14.53], [6.5, 4.63, 14.53], [7.86, 0.76, 16.58], [4.34, 3.2, 16.58], [2.26, 0.77, 16.62], [1.69, 3.2, 16.6], [6.4, 1.93, 18.64], [5.82, 4.38, 18.64], [3.75, 1.91, 18.66], [0.25, 4.35, 18.66], [7.87, 3.09, 20.72], [4.38, 0.64, 20.72], [1.71, 0.63, 20.72], [2.31, 3.07, 20.72], [5.84, 1.82, 22.77], [6.44, 4.26, 22.77], [3.77, 4.25, 22.78], [0.28, 1.8, 22.78], [7.9, 0.54, 24.83], [4.41, 2.98, 24.83], [1.75, 2.96, 24.86], [2.33, 0.51, 24.86], [5.87, 4.15, 26.88], [6.46, 1.7, 26.88], [0.29, 4.14, 26.91], [3.82, 1.69, 26.91], [0.29, 9.02, 2.02], [3.83, 6.58, 2.03], [5.88, 9.03, 2.06], [6.47, 6.59, 2.06], [1.8, 7.86, 4.06], [2.36, 5.41, 4.08], [4.43, 7.87, 4.11], [7.94, 5.42, 4.11], [0.38, 6.67, 6.03], [3.86, 9.13, 6.18], [6.5, 9.15, 6.17], [5.9, 6.72, 6.18], [2.42, 8.01, 8.22], [1.79, 5.52, 8.22], [7.92, 7.96, 8.24], [4.44, 5.55, 8.18], [0.45, 9.31, 10.46], [3.62, 6.74, 10.18], [6.77, 6.61, 10.4], [5.31, 8.27, 10.88], [2.27, 5.61, 12.44], [1.66, 8.04, 12.47], [7.9, 5.62, 12.54], [4.15, 8.09, 12.82], [5.75, 7.05, 14.58], [0.28, 6.93, 14.53], [3.58, 9.37, 14.71], [6.5, 9.52, 14.57], [7.86, 5.64, 16.58], [4.36, 8.06, 16.63], [2.28, 5.63, 16.61], [1.68, 8.09, 16.61], [6.41, 6.82, 18.64], [5.82, 9.26, 18.63], [3.74, 6.79, 18.68], [0.25, 9.24, 18.67], [7.87, 7.98, 20.72], [4.39, 5.53, 20.72], [1.71, 5.52, 20.72], [2.31, 7.96, 20.73], [5.84, 6.71, 22.77], [6.44, 9.15, 22.77], [3.77, 9.13, 22.78], [0.28, 6.69, 22.78], [7.9, 5.43, 24.83], [4.4, 7.87, 24.83], [1.75, 7.84, 24.86], [2.33, 5.4, 24.86], [5.87, 9.03, 26.88], [6.46, 6.59, 26.88], [0.29, 9.02, 26.91], [3.82, 6.58, 26.91], [5.16, 0.54, 4.11], [7.21, 2.98, 4.09], [3.12, 1.8, 6.18], [1.05, 4.24, 6.15], [5.15, 3.1, 8.25], [7.31, 0.7, 8.16], [2.99, 4.34, 10.36], [1.09, 1.93, 10.35], [7.09, 3.2, 12.46], [4.99, 0.73, 12.72], [3.01, 2.04, 14.54], [0.97, 4.48, 14.5], [7.12, 3.2, 16.55], [5.08, 0.76, 16.52], [3.03, 4.36, 18.66], [0.97, 1.92, 18.66], [5.09, 3.08, 20.7], [7.16, 0.65, 20.7], [0.99, 4.24, 22.8], [3.06, 1.8, 22.79], [5.12, 0.54, 24.83], [7.18, 2.98, 24.83], [5.15, 5.43, 4.12], [7.21, 7.86, 4.11], [3.12, 6.7, 6.15], [1.1, 9.16, 6.14], [5.19, 7.98, 8.31], [7.21, 5.49, 8.26], [3.05, 9.26, 10.38], [1.04, 6.79, 10.33], [7.15, 8.06, 12.56], [5.12, 5.68, 12.52], [2.96, 6.88, 14.56], [0.96, 9.35, 14.54], [7.13, 8.08, 16.54], [5.08, 5.63, 16.56], [3.03, 9.24, 18.66], [0.96, 6.8, 18.66], [5.09, 7.97, 20.7], [7.16, 5.53, 20.7], [0.99, 9.13, 22.8], [3.06, 6.69, 22.8], [5.12, 5.42, 24.83], [7.18, 7.87, 24.83], [-2.07, 5.58, 10.44]], "top_of_the_easiest_route_A": [[2.46, 2.66, 0.0], [7.82, 2.87, 0.0], [4.52, 0.43, 0.0], [1.66, 0.22, 0.0], [2.46, 7.55, 0.0], [7.82, 7.75, 0.0], [4.52, 5.31, 0.0], [1.66, 5.1, 0.0], [5.16, 2.87, 0.0], [7.18, 0.42, 0.0], [1.04, 1.7, 1.98], [3.08, 4.14, 1.98], [1.04, 1.7, 26.96], [3.08, 4.14, 26.96], [5.16, 7.75, 0.0], [7.18, 5.31, 0.0], [1.04, 6.58, 1.98], [3.08, 9.02, 1.98], [1.04, 6.58, 26.96], [3.08, 9.02, 26.96], [0.3, 4.14, 2.02], [3.83, 1.69, 2.03], [5.88, 4.16, 2.06], [6.46, 1.71, 2.05], [1.77, 2.98, 4.08], [2.36, 0.53, 4.08], [4.42, 3.0, 4.1], [7.93, 0.54, 4.09], [0.34, 1.82, 6.14], [3.83, 4.27, 6.15], [6.49, 4.29, 6.16], [5.88, 1.86, 6.16], [2.54, 2.99, 8.26], [1.7, 0.69, 8.23], [7.94, 3.14, 8.24], [4.53, 0.64, 8.32], [1.0, 4.32, 9.5], [3.84, 1.84, 10.37], [6.43, 1.96, 10.28], [5.9, 4.34, 10.36], [2.34, 0.7, 12.47], [1.71, 3.16, 12.43], [7.99, 0.66, 12.56], [4.41, 3.14, 12.5], [5.71, 2.13, 14.5], [0.39, 1.96, 14.57], [3.71, 4.43, 14.53], [6.49, 4.56, 14.5], [7.91, 0.71, 16.58], [4.37, 3.14, 16.57], [2.29, 0.74, 16.63], [1.73, 3.16, 16.61], [6.43, 1.9, 18.63], [5.85, 4.33, 18.65], [3.78, 1.87, 18.66], [0.28, 4.31, 18.66], [7.89, 3.06, 20.72], [4.41, 0.61, 20.72], [1.74, 0.6, 20.72], [2.33, 3.04, 20.73], [5.86, 1.8, 22.77], [6.45, 4.24, 22.77], [3.78, 4.23, 22.78], [0.3, 1.78, 22.78], [7.91, 0.53, 24.83], [4.42, 2.97, 24.83], [1.76, 2.95, 24.86], [2.34, 0.5, 24.86], [5.87, 4.14, 26.88], [6.46, 1.7, 26.88], [0.29, 4.13, 26.91], [3.82, 1.69, 26.91], [0.29, 9.02, 2.02], [3.82, 6.58, 2.03], [5.88, 9.04, 2.06], [6.47, 6.59, 2.06], [1.78, 7.86, 4.07], [2.35, 5.42, 4.08], [4.43, 7.89, 4.1], [7.93, 5.43, 4.1], [0.29, 6.74, 6.09], [3.85, 9.18, 6.17], [6.47, 9.16, 6.14], [5.89, 6.73, 6.17], [2.44, 8.13, 8.16], [1.81, 5.86, 8.01], [7.75, 7.96, 8.14], [4.48, 5.54, 8.22], [0.27, 9.21, 10.35], [3.59, 6.72, 10.16], [6.72, 6.67, 10.44], [5.12, 8.27, 10.93], [2.35, 5.57, 12.43], [1.71, 8.01, 12.44], [7.95, 5.56, 12.49], [4.36, 8.04, 13.0], [5.79, 6.92, 14.63], [0.36, 6.86, 14.53], [3.6, 9.36, 14.73], [6.5, 9.52, 14.59], [7.89, 5.58, 16.58], [4.4, 8.02, 16.64], [2.32, 5.59, 16.62], [1.72, 8.05, 16.61], [6.44, 6.78, 18.64], [5.85, 9.22, 18.64], [3.76, 6.76, 18.68], [0.28, 9.2, 18.66], [7.89, 7.94, 20.72], [4.42, 5.5, 20.72], [1.74, 5.49, 20.72], [2.33, 7.93, 20.73], [5.86, 6.68, 22.77], [6.46, 9.13, 22.77], [3.78, 9.11, 22.78], [0.3, 6.67, 22.78], [7.91, 5.41, 24.83], [4.42, 7.86, 24.83], [1.76, 7.83, 24.86], [2.34, 5.39, 24.86], [5.87, 9.03, 26.88], [6.46, 6.58, 26.88], [0.29, 9.02, 26.91], [3.82, 6.58, 26.91], [5.15, 0.56, 4.11], [7.21, 2.99, 4.1], [3.1, 1.82, 6.15], [1.03, 4.26, 6.18], [5.16, 3.11, 8.26], [7.28, 0.73, 8.13], [3.25, 4.3, 10.38], [1.06, 1.9, 10.35], [7.16, 3.14, 12.5], [5.17, 0.65, 12.45], [3.03, 2.0, 14.52], [1.03, 4.41, 14.54], [7.15, 3.14, 16.51], [5.12, 0.71, 16.55], [3.07, 4.32, 18.66], [0.99, 1.87, 18.66], [5.11, 3.06, 20.7], [7.19, 0.62, 20.7], [1.01, 4.22, 22.8], [3.08, 1.78, 22.8], [5.13, 0.52, 24.83], [7.2, 2.97, 24.83], [5.15, 5.44, 4.11], [7.21, 7.87, 4.1], [3.14, 6.73, 6.13], [1.04, 9.16, 6.14], [5.17, 7.98, 8.29], [7.22, 5.52, 8.26], [2.93, 9.24, 10.33], [1.0, 6.74, 10.34], [7.12, 7.96, 12.72], [5.15, 5.61, 12.45], [3.0, 6.84, 14.58], [0.99, 9.29, 14.53], [7.17, 8.03, 16.53], [5.11, 5.56, 16.58], [3.06, 9.2, 18.66], [0.99, 6.76, 18.66], [5.11, 7.94, 20.7], [7.19, 5.5, 20.7], [1.0, 9.11, 22.8], [3.08, 6.67, 22.8], [5.13, 5.41, 24.83], [7.2, 7.85, 24.83], [-1.11, 4.46, 10.45]]}, "notes_on_the_results": {"doubts": ["For the Ti interstitial, at the boundary: its route along [010] passes a form with an atom on another element's site, and such routes weren't sought systematically.", "For the Ti interstitial, at the boundary: its highest hop along [010] moves 5 atoms at once, by 7.3 Å in all, in a cell only 9.6 Å wide, so its barrier may depend on that width.", "For the Ti interstitial, at the boundary: its highest hop along [-101] moves 5 atoms at once, by 7.2 Å in all, in a cell only 9.6 Å wide, so its barrier may depend on that width.", "For the Ti interstitial, in the perfect crystal: its route in any direction passes a form with an atom on another element's site, and such routes weren't sought systematically."]}, "run_times": ["search for forms and paths on the learned potential PET-MAD (169 atoms): 10,875 s on 16 vCPUs (AMD EPYC).", "r²SCAN relaxations of forms, paths and saddles in the DFT code, 34 runs (97 to 169 atoms): 78 to 3,721 s each on 8 vCPUs (AMD EPYC, AMD EPYC 9755, Intel Xeon).", "search for forms and paths on the learned potential PET-MAD, 11 runs (97 to 169 atoms): 3 to 2,618 s each on 8 vCPUs (AMD EPYC).", "r²SCAN single point, with a search for lower electronic states, in the DFT code, 12 runs (169 atoms): 359 to 1,558 s each on 16 vCPUs (AMD EPYC, Intel Xeon).", "r²SCAN single point, with a search for lower electronic states, in the DFT code, 7 runs (169 to 385 atoms): 31 to 77 s each on one H100.", "PBEsol stresses of the perfect crystal, for its lattice, in the DFT code (6 atoms): 76 s on 16 vCPUs (AMD EPYC).", "PBEsol single point, with a search for lower electronic states, in the DFT code, 4 runs (169 atoms): 273 to 414 s each on 16 vCPUs (AMD EPYC, Intel Xeon).", "RPBE stresses of the perfect crystal, for its lattice, in the DFT code (6 atoms): 59 s on 16 vCPUs (AMD EPYC).", "RPBE single point, with a search for lower electronic states, in the DFT code, 4 runs (169 atoms): 310 to 715 s each on 16 vCPUs (AMD EPYC, Intel Xeon).", "r²SCAN single point, with a search for lower electronic states, in the DFT code (168 atoms): 27 s on one H200.", "PBEsol single point, with a search for lower electronic states, in the DFT code (168 atoms): 18 s on one H200.", "RPBE single point, with a search for lower electronic states, in the DFT code (168 atoms): 17 s on one H200.", "r²SCAN single point, with a search for lower electronic states, in the DFT code, 12 runs (96 to 97 atoms): 224 to 751 s each on 8 vCPUs (AMD EPYC, Intel Xeon).", "PBEsol single point, with a search for lower electronic states, in the DFT code, 4 runs (96 to 97 atoms): 115 to 339 s each on 8 vCPUs (AMD EPYC, Intel Xeon).", "RPBE single point, with a search for lower electronic states, in the DFT code, 4 runs (96 to 97 atoms): 99 to 324 s each on 8 vCPUs (AMD EPYC, Intel Xeon).", "r²SCAN relaxation (97 atoms): 70 s on 8 vCPUs (AMD EPYC).", "r²SCAN relaxation (385 atoms): 18 s on one H100."]}